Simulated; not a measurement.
{"film": "amorphous In–Ga–Zn oxide (In:Ga:Zn = 4:2:3)", "defect": "one added F", "series": "Added F atoms in amorphous In–Ga–Zn oxide (In:Ga:Zn = 4:2:3), from site to site", "method": "Plane-wave PAW DFT in our DFT code, at the one k-point (¼, ¼, ¼) and at the film's own fixed lattice. r²SCAN found the structures, with the middle of a smooth cutoff at 330 eV in the searches and then at 540 eV. HSE06, DD-PBE0 and HISS are single points at those structures, at 510 eV. DD-PBE0 has 1/ε∞ = 0.267 of exact exchange, by the film's calculated ε∞, and HISS is a double range-separated hybrid. An even number of electrons was relaxed without spin, and then tested for a lower magnetic state in r²SCAN, but not in the hybrids. \"HSE06, relaxed\" is no single point, but has each structure converged again in HSE06. At each charge DFT relaxed starting structures about the site. Where a first round of those gave a form of the wanted sort, with an even number of electrons, a learned potential proposed more. The lowest form of that sort was taken, which needn't be the lowest in the cell. Where hops were searched, it then settled, step by step, into any lower minimum that it reaches with its charge kept, either over less than 0.2 eV or, if that minimum is no hop away, by a way no higher than its lowest hop. The film wasn't annealed about it. Only the ion F⁻ was searched, between the film's atoms or in the place of an O that it pushes out. The first starts lay within about 3.5 Å of the chosen O, and were followed wherever they relaxed to. A hop moves the defect by over 1.5 Å, or changes which anions are bonded to each other. It keeps its charge all the way, and in r²SCAN has a barrier back of at least 0.15 eV. Ways on which the charge leaves for a band weren't aimed at, and don't count. A move of under 2.5 Å counts only if the ion both loses a metal and gains one. Changing places with an O was hardly searched. A hop may only cross the void that it's in, and leaving that can take several times as much, so the lowest doesn't show how mobile it is. A hop's barrier is r²SCAN's highest saddle over the start, with no zero-point energy or correction for images. Where it has several, those within 0.1 eV of that one were tested too, and some lower ones, as where its prefactor is large. Its rate adds the waiting time over any of them that lengthens the wait by a quarter or more in some method. An untested one may still be the slowest. A rate is along that one way, and counts no time in any minimum but the start. A hop's end may fall further. A single hop may be undone, so these aren't the activation energies of diffusion. Climbing-image nudged elastic bands (NEBs) ran towards the likeliest neighbouring minima. A saddle was sought at each hump, and any that converged was relaxed down both sides, until saddles, or NEBs with no hump, joined the two ends, or a few rounds had run. The lowest hops found are given, with each sort of end in turn. Rates are from harmonic transition-state theory with quantum modes and no thermal expansion, times Skodje and Truhlar's tunnelling factor for a parabolic barrier. A prefactor is one saddle's rate divided by exp(−barrier/kT), so it includes the zero-point energy, which the barrier leaves out. Every method's rate has r²SCAN's prefactor, in which any other mode within 15 cm⁻¹ of zero counts as 15. The modes are the whole cell's, at the lower cutoff. Structures and charges are r²SCAN's. A way that was still unjoined after a few rounds of NEBs was dropped, unless those put it under every joined hop, in which case more were run. In, Ga and Zn count as bonded to O, F or N within 2.65, 2.35 and 2.5 Å, and to Cl within 0.35 more. Two anions are bonded within 2.1 Å, or 2.3 with Cl. A metal's count of O leaves out an added O₂. Its bond to O is broken or made if it passes that length by 0.15 Å on both sides.", "film's_making": "The film is modelled by 6 cubic, periodic and stoichiometric cells of 168 atoms, with no surface and no hydrogen of their own. A learned potential cooled each from a melt, at 10 K/ps from 1,900 to 700 K, at no pressure. 2 more of this film's cells were dropped for beginning to crystallise. r²SCAN relaxed the cells to zero pressure, though a cube keeps a shear stress of about 1 GPa, and aged them: it put a vacancy (neutral, and +2) or a proton at each O, or a hydride beside each metal atom, relaxed, undid that and relaxed again, and kept any form that was over 0.04 eV lower with no O–O or metal–metal bond. A wider search can still find lower ones. A sputtered or ALD film isn't made so, and its structure may differ.", "known_errors": "At 14 sites of seven such defects in two compositions, r²SCAN's search was repeated with about twice the starts and paths. Two, of F and Cl in an O's place, found lower starts and hadn't ended. Of the others' 14 lowest barriers, eight stayed within 0.05 eV, and six fell, by 3 to 23%, so a lower hop is often missed. Converged again in cells four times as large, in r²SCAN at the lower cutoff, 13 barriers moved by 0.06 eV (root mean square; 4% of their mean), and one of them by about 20%. Another, which moves 26 atoms, didn't converge there. At the same structures, 94 r²SCAN barriers, none of them O₂'s, differed in VASP by 0.05 eV (root mean square; 4% of their mean), and the oxide ion's by 9%. Against the RPA at the same structures, 131 barriers of F, Cl, N₂ and the oxide ion differed by 8% in r²SCAN, 4% in HSE06, 5% in DD-PBE0 and 14% in HISS (root mean squares, over their mean of 1.3 eV). These defects' prefactors weren't tested, and nor was the harmonic approximation.", "lab_check": "We know of no measured barrier or rate that is surely this defect's, so these values are unchecked.", "cell": {"atoms": "In32 Ga16 Zn24 O96", "side_Å": 12.91, "film's_density_g/cm³": 6.04}, "site": "cell 5, site 72, an O that was chosen at random, apart from its cell's others", "charges": [{"charge": "−1", "start": {"it_is": "a fluoride ion", "its_anions": [{"atom": "F", "its_metals_(and_how_many_O_each_has)": "Zn at 2.04 Å (4 O), In at 2.13 Å (5 O)", "Bader_charge_e": -0.8}]}, "search": "21 relaxations at neighbouring places, 22 NEBs and 25 saddles, some of which may be the same", "hops": [{"hop": "F moves to another place", "its_move_Å": 3.68, "its_metals": {"kept": "none", "lost": "InZn", "gained": "InGa"}, "saddles_on_the_way": 1, "film's_change": {"furthest_move": "F by 3.68 Å", "move_over_0.5_Å": "1 F and 1 O", "bonds_made": "1 Zn–O"}, "saddle": {"its_unstable_mode_moves_most": "F", "its_anions": [{"atom": "F", "its_metals_(and_how_many_O_each_has)": "Zn at 2.01 Å (4 O), In at 2.37 Å (5 O)", "Bader_charge_e": -0.8}], "atoms_within_3.5_Å_of_the_moving_F_xyz": "F 0.00 0.00 0.00; Zn -1.02 -1.57 0.73; In -0.82 0.19 -2.21; O -1.42 -1.63 -1.17; O 1.24 2.13 -0.75; O 0.72 1.35 2.18; O 1.20 -0.37 -2.57; Ga 1.83 2.18 1.00; In 2.71 0.51 -1.31; Ga -0.40 2.95 -0.79; O -0.36 -1.59 2.64; O -1.10 2.96 0.95; In 1.34 -0.39 3.08; O -1.39 2.24 -2.14", "imaginary_wavenumber_cm⁻¹": 116}, "end": {"it_is": "a fluoride ion", "its_anions": [{"atom": "F", "its_metals_(and_how_many_O_each_has)": "Ga at 1.96 Å (4 O), In at 2.29 Å (5 O)", "Bader_charge_e": -0.8}]}, "end_over_the_start_eV": {"r²SCAN": 0.75, "HSE06": 0.8, "DD-PBE0": 0.82, "HISS": 0.91, "HSE06, relaxed": 0.8}, "barrier_eV": {"r²SCAN": 1.41, "HSE06": 1.45, "DD-PBE0": 1.46, "HISS": 1.55, "HSE06, relaxed": 1.46}, "barrier's_range_across_methods": {"eV": 0.14, "percent_of_their_mean": 10}, "zero-point_change_eV": -0.01, "rates": {"100 °C": {"prefactor_THz": 3.6, "log10_of_the_rate_per_second": {"r²SCAN": -6.5, "HSE06": -7.1, "DD-PBE0": -7.2, "HISS": -8.4, "HSE06, relaxed": -7.1}, "range_in_decades": 1.9}, "250 °C": {"prefactor_THz": 3.6, "log10_of_the_rate_per_second": {"r²SCAN": -1.0, "HSE06": -1.4, "DD-PBE0": -1.6, "HISS": -2.4, "HSE06, relaxed": -1.5}, "range_in_decades": 1.4}, "400 °C": {"prefactor_THz": 3.6, "log10_of_the_rate_per_second": {"r²SCAN": 2.0, "HSE06": 1.7, "DD-PBE0": 1.6, "HISS": 0.9, "HSE06, relaxed": 1.6}, "range_in_decades": 1.1}}}, {"hop": "F moves to another place", "its_move_Å": 3.94, "its_metals": {"kept": "none", "lost": "InZn", "gained": "In2GaZn2"}, "saddles_on_the_way": 2, "film's_change": {"furthest_move": "F by 3.94 Å", "move_over_0.5_Å": "1 F and 2 O", "bonds_broken": "2 In–O and 1 Zn–O", "bonds_made": "1 Zn–O"}, "saddle": {"its_unstable_mode_moves_most": "F", "its_anions": [{"atom": "F", "its_metals_(and_how_many_O_each_has)": "In at 2.19 Å (5 O), Ga at 2.26 Å (4 O), Zn at 2.42 Å (4 O), In at 2.54 Å (6 O), In at 2.54 Å (5 O)", "Bader_charge_e": -0.82}], "atoms_within_3.5_Å_of_the_moving_F_xyz": "F 0.00 0.00 0.00; In -0.54 1.78 1.14; Ga 0.49 -1.07 -1.93; O -2.20 0.84 0.20; Zn -2.16 -1.08 0.08; O 2.10 -0.43 -1.20; O 1.74 1.56 0.85; In 2.22 -0.67 1.03; In 1.48 1.66 -1.23; O 0.78 -2.11 1.25; O -1.02 -1.99 -1.39; O 0.00 0.61 -2.69; O -0.33 2.81 -0.71; Zn -1.62 1.74 -1.99; Zn -0.28 -3.21 0.06; O -1.87 -2.42 1.47", "imaginary_wavenumber_cm⁻¹": 79}, "end": {"it_is": "a fluoride ion", "its_anions": [{"atom": "F", "its_metals_(and_how_many_O_each_has)": "Ga at 2.13 Å (4 O), In at 2.25 Å (5 O), In at 2.31 Å (5 O), Zn at 2.42 Å (4 O), Zn at 2.43 Å (4 O)", "Bader_charge_e": -0.82}]}, "end_over_the_start_eV": {"r²SCAN": 1.51, "HSE06": 1.5, "DD-PBE0": 1.5, "HISS": 1.49, "HSE06, relaxed": 1.5}, "barrier_eV": {"r²SCAN": 1.79, "HSE06": 1.76, "DD-PBE0": 1.75, "HISS": 1.7, "HSE06, relaxed": 1.76}, "barrier's_range_across_methods": {"eV": 0.09, "percent_of_their_mean": 5}, "zero-point_change_eV": 0.04, "rates": {"100 °C": {"prefactor_THz": 0.61, "log10_of_the_rate_per_second": {"r²SCAN": -12.4, "HSE06": -11.9, "DD-PBE0": -11.8, "HISS": -11.2, "HSE06, relaxed": -12.0}, "range_in_decades": 1.2}, "250 °C": {"prefactor_THz": 0.78, "log10_of_the_rate_per_second": {"r²SCAN": -5.3, "HSE06": -5.0, "DD-PBE0": -4.9, "HISS": -4.5, "HSE06, relaxed": -5.0}, "range_in_decades": 0.8}, "400 °C": {"prefactor_THz": 0.86, "log10_of_the_rate_per_second": {"r²SCAN": -1.4, "HSE06": -1.2, "DD-PBE0": -1.1, "HISS": -0.8, "HSE06, relaxed": -1.2}, "range_in_decades": 0.6}}}], "barriers_of_the_other_hops_that_were_found,_in_r²SCAN_at_the_lower_cutoff_eV": [1.95, 2.05, 2.12, 2.19, 2.44]}], "note_on_the_runs": "A run of rough relaxations has up to four, with the time of all and the steps of the longest.", "run_times": ["rough r²SCAN relaxations of a search, in our DFT code, 6 runs (169 atoms): 86 to 756 s each on 4 vCPUs (AMD EPYC, Intel Xeon).", "rough r²SCAN bands, with their saddles and descents, in our DFT code, 22 runs (169 atoms): 593 to 6,375 s each on 4 vCPUs (AMD EPYC, Intel Xeon).", "r²SCAN saddle search and single point, in our DFT code, 2 runs (169 atoms): 439 to 446 s each on 8 vCPUs (Intel Xeon).", "single points in HSE06, DD-PBE0, HISS, with the search for lower states, in our DFT code, 3 runs (169 atoms): 715 to 1,475 s each on 16 vCPUs (AMD EPYC, Intel Xeon).", "HSE06 saddle search and single point, in our DFT code, 2 runs (169 atoms): 28 to 30 s each on one H100.", "r²SCAN relaxation and single point, in our DFT code, 2 runs (169 atoms): 194 to 359 s each on 8 vCPUs (AMD EPYC, Intel Xeon).", "HSE06 relaxation and single point, in our DFT code (169 atoms): 435 s on 16 vCPUs (AMD EPYC).", "the whole cell's rough r²SCAN force constants, by finite differences, in our DFT code, 3 runs (169 atoms): 13,333 to 19,415 s each on 4 vCPUs (AMD EPYC, Intel Xeon).", "single points in HSE06, DD-PBE0, HISS, with the search for lower states, in our DFT code (169 atoms): 43 s on one H100.", "HSE06 relaxation and single point, in our DFT code (169 atoms): 25 s on one H100."]}